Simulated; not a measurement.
{"formula": "K5AuO2Br2", "space_group": "Pbam", "property": "effective masses", "method": {"name": "r²SCAN+rVV10 without spin–orbit coupling or phonons, as the bare bands' conductivity masses, averaged over each edge's carriers at 300 K", "program": "The DFT code and BoltzTraP2 26.3.1", "known_error": "We have no test on bands as narrow as its holes', whose masses depend strongly on the functional, and whose real carriers often hop as small polarons, while in our tests the electrons' masses of 12 semiconductors were 8% off HSE06's."}, "notes": ["A carrier's mass is the harmonic mean over directions.", "The distance to the next band is the least at one k-point, among the states within 0.1 eV of the edge.", "Spin–orbit coupling on its heavy atoms can change the masses markedly.", "Coordinates of k are in the reciprocal axes of the conventional cell.", "The remaining notes are on the crystal's structure and ground state.", "In our tests on compounds of Rh, Ir, Pd, Pt or Au with oxygen or a halogen, the gap in r²SCAN+rVV10 was typically 30 to 50% narrower than HSE06's, which may itself be too wide."], "caution": "Some of these results are doubtful; see the notes after them.", "structure": {"cell": {"a": 7.007, "b": 13.632, "c": 5.312}, "sites": [["K", "2a", 0, 0, 0], ["K", "4g", 0.1063, 0.2653, 0], ["K", "4h", 0.1784, 0.604, 0.5], ["Au", "2c", 0, 0.5, 0], ["O", "4g", 0.1863, 0.6123, 0], ["Br", "4h", 0.146, 0.8528, 0.5]], "relaxed_in": "r²SCAN+rVV10", "starting_structure": "a guess, made by putting other elements into another crystal's structure, and relaxing or resizing it with learned potentials"}, "values": {"electron_mass_mₑ": 0.86, "electron_masses_by_direction_mₑ": {"along c": 0.72, "along b": 0.74, "along a": 1.3}, "electron_density_of_states_mass_mₑ": 0.92, "effective_density_of_conduction_states_at_300_K_per_cm3": 2.2e+19, "conduction_bottom_at": "Γ", "distance_to_the_next_conduction_band_eV": 0.26, "hole_mass_mₑ": 6.0, "hole_masses_by_direction_mₑ": {"along c": 4.2, "along a": 5.2, "along b": 15}, "hole_density_of_states_mass_mₑ": 13, "effective_density_of_valence_states_at_300_K_per_cm3": 1.1e+21, "valence_top_at": "Γ", "distance_to_the_next_valence_band_eV": 0.0}, "ground_state": {"method": "r²SCAN+rVV10", "program": "dft", "energy_above_hull_meV_per_atom": 0, "magnetic_order": "none"}, "notes_on_the_results": {"notes": ["With spin–orbit coupling the valence top is at a point near k = (0.42, 0, 0), so the holes' masses may differ from these."]}, "run_times": {"this_property": ["r²SCAN+rVV10 single point with band energies, 6 runs (20 atoms, 24 k-points): from 6 s (bands at 30 k-points) to 75 s (bands at 320 k-points) on 16 vCPUs, summing to 3.2 min.", "r²SCAN+rVV10 single point with band energies (20 atoms, 24 k-points, bands at 1 k-point): 20 s on 4 vCPUs (Intel Xeon).", "BoltzTraP2, band interpolation and Boltzmann transport (20 atoms, 6 bands, 456 irreducible k-points): 8 s on 4 vCPUs (AMD EPYC).", "Together these used 53 vCPU-minutes."]}}